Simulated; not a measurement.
{"material": "R3m MoS₂(0001) on Pnnm RuAs₂(001)", "family": "junctions of semiconductors and insulators", "design": {"substrate": "RuAs2", "film": "MoS2 R3m", "fit": 1}, "method": "One abrupt interface between two stoichiometric slabs in vacuum, at 0 K, with the film strained to the substrate. Indices are on the axes of each space group's standard setting. Each crystal was relaxed beforehand in r²SCAN+rVV10 in VASP. The learned potential PET-MAD ranked its faces and endings, and with D3 chose the arrangement, and but for magnetic metals and some other magnets set the film's thinning and inner displacements and each slab's far face, which DFT holds as they are. r²SCAN+rVV10 in our DFT code (PAW, 480 eV, dipole correction) relaxed up to 6 Å on each side of the interface, and the same atoms of each slab alone, for up to three pairs of endings. The values are those of the pair with the highest work of separation less the cost of its two cuts, which is the potential's less what the bare slabs gain in DFT. Band edges are those of the unstrained bulk crystals in HSE06, plus any spin–orbit shift from r²SCAN in VASP, lined up by the atoms' potentials in each slab's middle, and followed to the interface along any field there.", "check_against_measurements": {"summary": "The valence offsets were compared with published measurements on 103 pairs, whatever face was measured, and the conduction offsets on 40, many of them derived from measured gaps. They were 0.91 and 0.93 eV off (root mean square). Half of the valence offsets were within 0.38 eV, but 19 missed by over 1 eV, and the worst by 3.9 eV. Sorted afterwards, those with a face that is said to be made neutral by a partly filled plane, or with a warning of a field, did no better than predicting no change, and those with a gap of over 6 eV were about 1.2 eV off. The work and the dipole are unchecked. About a fifth of the library was added after this comparison: most of its magnets, ordered alloys and semimetals, every crystal of over 24 atoms, and those with Pr, Nd or a noble gas.", "properties": {"valence offset": {"bar": "missed, with a mean error in a change of 0.92 eV, against a bar of 0.35 and 1.76 for predicting no change", "least_change_taken_as_resolved": "0.95 eV"}, "conduction offset": {"bar": "missed, with a mean error in a change of 0.70 eV, against a bar of 0.35 and 1.42 for predicting no change", "least_change_taken_as_resolved": "0.95 eV"}}}, "known_limit": "Our DFT code often warns that a k-mesh, which is shifted off Γ, lacks the crystal's symmetry. For 107 bulk crystals with that warning, the HSE06 gaps were within 0.1 eV of VASP's. Its effect on the slabs is untested.", "warnings": ["Nothing tests how far the two crystals would react in time, or whether this interface could be grown. Other faces, endings or oxygen contents can give very different values."], "caution": "Some of these results are doubtful; see the notes after them.", "substrate": {"formula": "RuAs2", "space_group": "Pnnm", "lattice_lengths_A": [5.427, 6.193, 2.992], "face": "(001)", "cells_in_the_ending": 1, "outer_planes_before_relaxing": "RuAs₂, RuAs₂ at 1.5 Å, RuAs₂ at 3.0 Å", "on_the_relaxed_bare_face": "each element's outermost atom lies at a depth of 0.0 Å for As and 0.1 Å for Ru", "hse06_gap_eV": 1.0, "r2scan_rvv10_gap_without_spin_orbit_coupling_eV": 0.62, "spin_orbit_coupling_included": true, "bare_ionisation_energy_eV": 5.23, "bare_electron_affinity_eV": 4.23}, "film": {"formula": "MoS2", "space_group": "R3m", "lattice_lengths_A": [3.178, 3.178, 18.608], "face": "(0001)", "cells_in_the_ending": 1, "outer_planes_before_relaxing": "S, Mo at 1.6 Å", "on_the_relaxed_bare_face": "each element's outermost atom lies at a depth of 0.0 Å for S and 1.6 Å for Mo", "note": "The lattice lengths are the unstrained crystal's, and the bare levels the strained film's.", "hse06_gap_eV": 1.41, "r2scan_rvv10_gap_without_spin_orbit_coupling_eV": 1.02, "spin_orbit_coupling_included": true, "bare_ionisation_energy_eV": 5.64, "bare_electron_affinity_eV": 4.23}, "fit": "4 cells of MoS₂(0001) on 1 of RuAs₂(001), with [10-10] along [100], in 33.6 Å² and 93 atoms; the film is strained by −1.4% and −2.5% in the plane and +1.4% along its normal", "values": {"valence_offset_eV": -0.16, "conduction_offset_eV": 0.25, "work_of_separation_J_per_m2": 0.74, "shortest_distance_across_A": 2.38, "interface_dipole_eV": 0.25, "alignment": "straddling (type I), with the lower conduction edge in RuAs₂ and the higher valence edge in RuAs₂"}, "standard_errors": {}, "definitions": {"valence_offset_eV": "The film's valence edge less the substrate's.", "conduction_offset_eV": "The film's conduction edge less the substrate's.", "work_of_separation_J_per_m2": "The energy to part the interface into two relaxed slabs, with the film still strained.", "shortest_distance_across_A": "The shortest distance between an atom of the substrate and one of the film.", "interface_dipole_eV": "How far joining raises the film's levels against the substrate's, from where a common vacuum level puts them."}, "search": ["the learned potential PET-MAD, with D3's dispersion, relaxed 32 placings, and has a work of separation of 1.05 J/m² for this one", "RuAs₂ ends, before relaxing and in one cell of its face, in RuAs₂, RuAs₂ at 1.5 Å, RuAs₂ at 3.0 Å", "MoS₂ ends, before relaxing and in one cell of its face, in S, Mo at 1.6 Å"], "other_endings": [], "bonding": "shortest distance across 2.38 Å (S–Ru, the film's atom first); contacts within 1.17 times their covalent radii and 0.7 Å of both atoms' shortest: S–Ru 3.0 per nm² at 2.38 Å", "structure": {"cell_A": [[5.427, 0.0, 0.0], [0.0, 6.193, 0.0], [0.0, 0.0, 60.48]], "symbols": "Ru As As Ru As As Ru As As Ru As As Ru As As Ru As As Ru As As Ru As As Ru As As Ru As As Ru As As Ru As As Ru As As Ru As As Ru As As S Mo S S Mo S S Mo S S Mo S S Mo S S Mo S S Mo S S Mo S S Mo S S Mo S S Mo S S Mo S S Mo S S Mo S S Mo S S Mo S", "substrate_atoms": 45, "positions_from_the_learned_potential_A": [[5.43, 6.19, 7.86], [4.55, 3.95, 7.75], [0.89, 2.24, 7.74], [2.72, 3.1, 9.2], [1.79, 5.37, 9.15], [3.64, 0.83, 9.16], [0.0, 0.0, 10.7], [4.51, 3.93, 10.68], [0.92, 2.26, 10.68], [2.71, 3.1, 12.17], [1.79, 5.37, 12.17], [3.65, 0.83, 12.17], [0.0, 0.0, 13.67], [4.5, 3.92, 13.67], [0.93, 2.27, 13.67], [2.71, 3.1, 15.16], [1.79, 5.37, 15.16], [3.64, 0.83, 15.16], [0.0, 0.0, 16.66], [4.5, 3.92, 16.66], [0.93, 2.27, 16.66], [2.71, 3.1, 18.16], [1.79, 5.37, 18.16], [3.64, 0.83, 18.16], [0.0, 0.0, 19.65], [4.5, 3.92, 19.65], [0.93, 2.27, 19.65], [2.71, 3.1, 21.15], [1.79, 5.37, 21.15], [3.64, 0.83, 21.15], [0.0, 0.0, 22.64], [4.5, 3.92, 22.64], [0.93, 2.27, 22.64], [2.71, 3.1, 24.14], [1.78, 5.37, 24.15], [3.64, 0.83, 24.15], [5.43, 0.0, 25.62], [4.51, 3.93, 25.62], [0.92, 2.26, 25.62], [2.7, 3.1, 27.09], [1.78, 5.38, 27.19], [3.67, 0.82, 27.19], [0.04, 6.18, 28.59], [4.49, 3.96, 28.47], [0.89, 2.25, 28.49], [3.43, 1.32, 52.74], [5.24, 1.32, 51.17], [3.43, 1.32, 49.6], [2.52, 5.96, 46.56], [4.33, 5.96, 44.99], [2.52, 5.96, 43.42], [4.33, 5.96, 40.27], [3.42, 1.32, 38.7], [4.33, 5.96, 37.13], [3.42, 1.3, 34.12], [5.23, 1.3, 32.53], [3.43, 1.31, 30.95], [3.43, 4.41, 52.74], [5.24, 4.41, 51.17], [3.43, 4.42, 49.6], [2.52, 2.86, 46.56], [4.33, 2.86, 44.99], [2.52, 2.87, 43.42], [4.33, 2.86, 40.27], [3.42, 4.41, 38.7], [4.33, 2.87, 37.13], [3.42, 4.42, 34.11], [5.23, 4.43, 32.53], [3.42, 4.38, 30.98], [0.72, 2.87, 52.74], [2.53, 2.87, 51.17], [0.72, 2.87, 49.6], [5.24, 1.32, 46.56], [1.61, 1.32, 44.99], [5.23, 1.32, 43.42], [1.62, 1.32, 40.27], [0.71, 2.86, 38.7], [1.62, 1.32, 37.13], [0.71, 2.86, 34.12], [2.53, 2.85, 32.55], [0.74, 2.86, 31.02], [0.72, 5.96, 52.74], [2.53, 5.96, 51.17], [0.72, 5.96, 49.6], [5.24, 4.41, 46.56], [1.61, 4.41, 44.99], [5.23, 4.41, 43.42], [1.62, 4.41, 40.27], [0.71, 5.96, 38.7], [1.62, 4.41, 37.13], [0.71, 5.96, 34.1], [2.5, 5.96, 32.51], [0.66, 5.96, 30.87]], "relaxed_positions_A": [[5.43, 6.19, 7.86], [4.55, 3.95, 7.75], [0.89, 2.24, 7.74], [2.72, 3.1, 9.2], [1.79, 5.37, 9.15], [3.64, 0.83, 9.16], [0.0, 0.0, 10.7], [4.51, 3.93, 10.68], [0.92, 2.26, 10.68], [2.71, 3.1, 12.17], [1.79, 5.37, 12.17], [3.65, 0.83, 12.17], [0.0, 0.0, 13.67], [4.5, 3.92, 13.67], [0.93, 2.27, 13.67], [2.71, 3.1, 15.16], [1.79, 5.37, 15.16], [3.64, 0.83, 15.16], [0.0, 0.0, 16.66], [4.5, 3.92, 16.66], [0.93, 2.27, 16.66], [2.71, 3.1, 18.16], [1.79, 5.37, 18.16], [3.64, 0.83, 18.16], [0.0, 0.0, 19.65], [4.5, 3.92, 19.65], [0.93, 2.27, 19.65], [2.71, 3.1, 21.15], [1.79, 5.37, 21.15], [3.64, 0.83, 21.15], [0.0, 0.0, 22.64], [4.5, 3.92, 22.64], [0.93, 2.27, 22.64], [2.71, 3.09, 24.14], [1.79, 5.37, 24.15], [3.64, 0.82, 24.15], [5.43, -0.0, 25.62], [4.52, 3.93, 25.61], [0.92, 2.25, 25.6], [2.71, 3.09, 27.09], [1.79, 5.37, 27.2], [3.66, 0.81, 27.21], [0.05, 6.18, 28.59], [4.49, 3.97, 28.46], [0.91, 2.24, 28.48], [3.43, 1.32, 52.86], [5.23, 1.32, 51.28], [3.43, 1.32, 49.71], [2.51, 5.96, 46.68], [4.32, 5.96, 45.11], [2.51, 5.96, 43.53], [4.32, 5.96, 40.39], [3.42, 1.32, 38.82], [4.32, 5.96, 37.25], [3.41, 1.3, 34.14], [5.21, 1.32, 32.55], [3.41, 1.32, 30.96], [3.43, 4.42, 52.86], [5.23, 4.42, 51.28], [3.43, 4.42, 49.71], [2.51, 2.87, 46.68], [4.32, 2.87, 45.11], [2.51, 2.87, 43.53], [4.32, 2.87, 40.39], [3.42, 4.41, 38.82], [4.32, 2.87, 37.25], [3.4, 4.43, 34.14], [5.2, 4.43, 32.56], [3.4, 4.39, 31.01], [0.71, 2.87, 52.86], [2.52, 2.87, 51.28], [0.71, 2.87, 49.71], [5.23, 1.32, 46.68], [1.61, 1.32, 45.11], [5.23, 1.32, 43.53], [1.61, 1.32, 40.39], [0.7, 2.87, 38.82], [1.61, 1.32, 37.25], [0.68, 2.87, 34.15], [2.51, 2.86, 32.59], [0.72, 2.87, 31.04], [0.71, 5.96, 52.86], [2.52, 5.96, 51.28], [0.71, 5.97, 49.71], [5.23, 4.42, 46.68], [1.61, 4.41, 45.11], [5.23, 4.42, 43.53], [1.61, 4.42, 40.39], [0.7, 5.96, 38.82], [1.61, 4.42, 37.25], [0.69, 5.97, 34.12], [2.48, 5.96, 32.54], [0.64, 5.97, 30.89]], "largest_force_eV_per_A": 0.06}, "notes_on_the_results": {"warnings": ["Alone, the slab of RuAs₂ has states deep in its gap, as a face that isn't fully reconstructed does. Its bare levels, the dipole and the work may therefore be far from a real surface's, and so may the line-up where the crystals hardly bond.", "The joined cell has next to no gap in r²SCAN, so the offsets depend on how the states there are filled."]}, "run_times": ["structure search with the learned potential PET-MAD and D3 (93 atoms): 105 s on 16 vCPUs (AMD EPYC).", "r²SCAN+rVV10 potentials and edges of a bulk crystal in our DFT code, 2 runs (3 to 6 atoms): 9 s each on 16 vCPUs (AMD EPYC).", "HSE06 band edges of a bulk crystal in our DFT code, 2 runs (3 to 6 atoms): 8 to 17 s each on 16 vCPUs (AMD EPYC).", "r²SCAN+rVV10 relaxation of a slab in our DFT code, 3 runs (45 to 93 atoms): 80 to 773 s each on 16 vCPUs (Intel Xeon).", "r²SCAN+rVV10 single point of a slab in our DFT code, 3 runs (45 to 93 atoms): 26 to 287 s each on 16 vCPUs (Intel Xeon)."]}